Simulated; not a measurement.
{"material": "Pnma LaScO₃(100) on P-4m2 InGaSb₂(100) [zincblende (110)]", "family": "junctions of semiconductors and insulators", "design": {"substrate": "InGaSb2", "film": "LaScO3", "fit": 1}, "method": "One abrupt interface between two stoichiometric slabs in vacuum, at 0 K, with the film strained to the substrate. Indices are on the axes of each space group's standard setting. Each crystal was relaxed beforehand in r²SCAN+rVV10 in VASP. The learned potential PET-MAD ranked its faces and endings, and with D3 chose the arrangement, and but for magnetic metals and some other magnets set the film's thinning and inner displacements and each slab's far face, which DFT holds as they are. r²SCAN+rVV10 in our DFT code (PAW, 480 eV, dipole correction) relaxed up to 6 Å on each side of the interface, and the same atoms of each slab alone, for up to three pairs of endings. The values are those of the pair with the highest work of separation less the cost of its two cuts, which is the potential's less what the bare slabs gain in DFT. Band edges are those of the unstrained bulk crystals in HSE06, plus any spin–orbit shift from r²SCAN in VASP, lined up by the atoms' potentials in each slab's middle, and followed to the interface along any field there.", "check_against_measurements": {"summary": "The valence offsets were compared with published measurements on 103 pairs, whatever face was measured, and the conduction offsets on 40, many of them derived from measured gaps. They were 0.91 and 0.93 eV off (root mean square). Half of the valence offsets were within 0.38 eV, but 19 missed by over 1 eV, and the worst by 3.9 eV. Sorted afterwards, those with a face that is said to be made neutral by a partly filled plane, or with a warning of a field, did no better than predicting no change, and those with a gap of over 6 eV were about 1.2 eV off. The work and the dipole are unchecked. About a fifth of the library was added after this comparison: most of its magnets, ordered alloys and semimetals, every crystal of over 24 atoms, and those with Pr, Nd or a noble gas.", "properties": {"valence offset": {"bar": "missed, with a mean error in a change of 0.92 eV, against a bar of 0.35 and 1.76 for predicting no change", "least_change_taken_as_resolved": "0.95 eV"}, "conduction offset": {"bar": "missed, with a mean error in a change of 0.70 eV, against a bar of 0.35 and 1.42 for predicting no change", "least_change_taken_as_resolved": "0.95 eV"}}}, "warnings": ["Under this face, InGaSb₂'s ordered cell has planes with unlike shares of In and Ga, where a random alloy's are alike. So its bare levels and the values belong to this ordering and ending, and needn't be the alloy's.", "InGaSb₂ is a small ordered cell, which stands for a crystal whose mixed atoms are usually disordered. Its gap and band edges may differ from a random one's by a few tenths of an eV.", "Nothing tests how far the two crystals would react in time, or whether this interface could be grown. Other faces, endings or oxygen contents can give very different values."], "caution": "Some of these results are doubtful; see the notes after them.", "substrate": {"formula": "InGaSb2", "space_group": "P-4m2", "lattice_lengths_A": [4.445, 4.445, 6.388], "face": "(100)", "cells_in_the_ending": 1, "outer_planes_before_relaxing": "InSb, GaSb at 2.2 Å", "on_the_relaxed_bare_face": "each element's outermost atom lies at a depth of 0.0 Å for Sb, 0.7 Å for In and 2.4 Å for Ga", "hse06_gap_eV": 0.11, "r2scan_rvv10_gap_without_spin_orbit_coupling_eV": 0.06, "spin_orbit_coupling_included": true, "bare_ionisation_energy_eV": 4.44, "bare_electron_affinity_eV": 4.32}, "film": {"formula": "LaScO3", "space_group": "Pnma", "lattice_lengths_A": [5.786, 8.083, 5.672], "face": "(100)", "cells_in_the_ending": 1, "outer_planes_before_relaxing": "O₂, LaSc₂O at 1.1 Å, LaO at 1.4 Å, O₂ at 2.4 Å", "on_the_relaxed_bare_face": "each element's outermost atom lies at a depth of 0.0 Å for O, 0.6 Å for La and 0.9 Å for Sc", "note": "The lattice lengths are the unstrained crystal's, and the bare levels the strained film's.", "hse06_gap_eV": 5.84, "r2scan_rvv10_gap_without_spin_orbit_coupling_eV": 4.51, "spin_orbit_coupling_included": true, "bare_ionisation_energy_eV": 7.0, "bare_electron_affinity_eV": 1.16}, "fit": "2 cells of LaScO₃(100) on 3 of InGaSb₂(100), with [010] along [011], in 85.2 Å² and 200 atoms; the film is strained by −2.9% and −4.4% in the plane and +3.2% along its normal", "values": {"valence_offset_eV": -3.41, "conduction_offset_eV": 2.31, "work_of_separation_J_per_m2": 0.47, "shortest_distance_across_A": 2.23, "interface_dipole_eV": -0.85, "alignment": "straddling (type I), with the lower conduction edge in InGaSb₂ and the higher valence edge in InGaSb₂"}, "standard_errors": {"work_of_separation_J_per_m2": 0.01, "valence_offset_eV": 0.16, "conduction_offset_eV": 0.16, "interface_dipole_eV": 0.08, "shortest_distance_across_A": 0.16}, "definitions": {"valence_offset_eV": "The film's valence edge less the substrate's.", "conduction_offset_eV": "The film's conduction edge less the substrate's.", "work_of_separation_J_per_m2": "The energy to part the interface into two relaxed slabs, with the film still strained.", "shortest_distance_across_A": "The shortest distance between an atom of the substrate and one of the film.", "interface_dipole_eV": "How far joining raises the film's levels against the substrate's, from where a common vacuum level puts them.", "standard_errors": "Rough allowances for tied endings, a field in a slab, charge in r²SCAN's bands or a semimetal's gap on the k-mesh. They aren't statistical, and leave out the method's own error."}, "search": ["the learned potential PET-MAD, with D3's dispersion, relaxed 32 placings of 2 pairs of endings, and has a work of separation of 0.55 J/m² for this one", "InGaSb₂ ends, before relaxing and in one cell of its face, in InSb, GaSb at 2.2 Å", "LaScO₃ ends, before relaxing and in one cell of its face, in O₂, LaSc₂O at 1.1 Å, LaO at 1.4 Å, O₂ at 2.4 Å", "InGaSb₂'s indices are on its ordered cell's axes, and its (100) is the (110) face of its parent zincblende"], "other_endings": ["in the same DFT with InGaSb₂ ending in GaSb, InSb at 2.2 Å, which ranks 0.01 J/m² behind: valence offset −3.10 eV, conduction offset +2.63 eV, dipole −0.69 eV and work of separation 0.46 J/m², with a bare ionisation energy of 4.59 eV for InGaSb₂ and O–Ga nearest across (its joined cell's furthest atom, of Ga, moved 0.90 Å)", "another pair of endings ties with the first, in this ranking or in the potential's alone, so its values could have come first"], "bonding": "shortest distance across 2.23 Å (O–In, the film's atom first); contacts within 1.17 times their covalent radii and 0.7 Å of both atoms' shortest: O–In 2.3 per nm² at 2.23–2.26 Å, La–Sb 2.3 per nm² at 3.29–3.54 Å, Sc–Sb 2.3 per nm² at 3.47–3.53 Å", "structure": {"cell_A": [[4.445, 6.388, 0.0], [-8.889, 6.388, 0.0], [0.0, 0.0, 56.0]], "symbols": "Ga Sb In Sb Ga Sb In Sb Ga Sb In Sb Ga Sb In Sb Ga Sb In Sb Ga Sb In Sb Ga Sb In Sb Ga Sb In Sb Ga Sb In Sb Ga Sb In Sb Ga Sb In Sb Ga Sb In Sb Ga Sb In Sb Ga Sb In Sb Ga Sb In Sb O O La O Sc Sc O La O O O O La O Sc Sc O La O O O O La O Sc Sc O La O O O O La O Sc Sc O La O O O O La O Sc Sc O La O O O O La O Sc Sc O La O O O O La O Sc Sc O La O O O O La O Sc Sc O La O O O O La O Sc Sc O La O O O O La O Sc Sc O La O O O O La O Sc Sc O La O O O O La O Sc Sc O La O O O O La O Sc Sc O La O O O O La O Sc Sc O La O O", "substrate_atoms": 60, "positions_from_the_learned_potential_A": [[-2.23, 9.15, 7.7], [-4.45, 7.95, 6.84], [-4.44, 6.47, 9.27], [-2.22, 11.12, 9.43], [-2.22, 9.58, 11.6], [-4.44, 8.1, 11.6], [-4.44, 6.39, 13.82], [-2.22, 11.07, 13.82], [-2.22, 9.58, 16.04], [-4.44, 8.1, 16.04], [-4.44, 6.39, 18.26], [-2.22, 11.07, 18.26], [-2.22, 9.58, 20.49], [-4.44, 8.1, 20.49], [-4.43, 6.38, 22.71], [-2.21, 11.08, 22.65], [-2.13, 9.52, 24.78], [-4.41, 8.15, 24.88], [-4.58, 6.54, 27.14], [-2.13, 11.04, 26.86], [-6.67, 9.15, 7.7], [-0.0, 1.56, 6.84], [0.0, 0.08, 9.27], [2.22, 4.74, 9.43], [2.22, 3.19, 11.6], [0.0, 1.71, 11.6], [0.0, 0.0, 13.82], [2.22, 4.68, 13.82], [2.22, 3.19, 16.04], [0.0, 1.71, 16.04], [0.0, 0.0, 18.26], [2.22, 4.68, 18.26], [2.22, 3.19, 20.49], [0.0, 1.71, 20.49], [0.01, 0.07, 22.76], [2.22, 4.75, 22.63], [-6.58, 9.65, 24.81], [-0.05, 1.94, 24.91], [-4.46, 12.41, 26.39], [2.46, 4.28, 27.22], [-2.23, 2.76, 7.7], [-0.0, 7.95, 6.84], [0.0, 6.47, 9.27], [-2.22, 4.74, 9.43], [-2.22, 3.19, 11.6], [-0.0, 8.1, 11.6], [-0.0, 6.39, 13.82], [-2.22, 4.68, 13.82], [-2.22, 3.19, 16.04], [-0.0, 8.1, 16.04], [-0.0, 6.39, 18.26], [-2.22, 4.68, 18.26], [-2.22, 3.19, 20.49], [-0.0, 8.1, 20.49], [0.0, 6.45, 22.79], [-2.21, 4.7, 22.71], [-2.36, 3.37, 25.03], [0.07, 8.02, 25.14], [0.26, 5.97, 27.26], [-2.39, 4.78, 27.32], [-2.41, 4.31, 49.16], [-0.04, 7.71, 49.16], [-0.57, 5.55, 48.57], [-0.98, 1.02, 48.61], [2.94, 5.51, 48.19], [0.62, 2.17, 48.19], [-2.53, 6.94, 48.26], [-2.76, 2.33, 48.0], [-0.54, 3.59, 47.04], [1.24, 6.14, 47.03], [-3.26, 4.6, 46.44], [-0.61, 8.4, 46.43], [1.57, 3.99, 45.64], [-2.34, 2.01, 45.49], [0.56, 7.11, 45.28], [-1.66, 3.91, 45.28], [-1.01, 5.84, 45.08], [-4.95, 3.88, 44.9], [-0.1, 3.27, 44.08], [1.67, 5.83, 44.08], [-2.77, 4.23, 43.49], [-0.1, 8.06, 43.49], [-0.5, 5.47, 42.63], [-1.0, 1.04, 42.5], [2.77, 5.52, 42.29], [0.55, 2.33, 42.29], [-2.34, 6.8, 42.08], [-2.84, 2.37, 41.95], [-0.58, 3.61, 41.09], [1.2, 6.16, 41.08], [-3.25, 4.57, 40.51], [-0.57, 8.41, 40.51], [1.6, 3.97, 39.64], [-2.34, 2.01, 39.51], [0.55, 7.12, 39.3], [-1.67, 3.92, 39.3], [-1.0, 5.83, 39.09], [-4.95, 3.87, 38.97], [-0.1, 3.27, 38.1], [1.67, 5.83, 38.11], [-2.77, 4.23, 37.51], [-0.1, 8.06, 37.52], [-0.5, 5.47, 36.65], [-1.0, 1.04, 36.53], [2.77, 5.52, 36.32], [0.55, 2.33, 36.32], [-2.34, 6.8, 36.11], [-2.84, 2.37, 35.98], [-0.58, 3.61, 35.12], [1.2, 6.16, 35.11], [-3.24, 4.57, 34.55], [-0.57, 8.4, 34.54], [1.62, 3.97, 33.71], [-2.33, 2.0, 33.57], [0.54, 7.14, 33.33], [-1.68, 3.91, 33.36], [-1.0, 5.82, 33.13], [-4.93, 3.87, 32.98], [-0.09, 3.16, 32.27], [1.69, 5.87, 32.14], [-2.76, 4.26, 31.53], [-0.08, 8.12, 31.57], [-0.58, 5.48, 30.72], [-0.91, 0.93, 30.36], [2.61, 5.53, 30.39], [0.5, 2.42, 30.51], [-2.31, 6.83, 30.11], [-2.75, 2.39, 29.92], [-0.8, 3.52, 29.55], [1.0, 6.54, 29.27], [-6.85, 7.51, 49.16], [-4.49, 10.9, 49.16], [-5.01, 8.74, 48.57], [-5.43, 4.22, 48.61], [-1.5, 8.7, 48.19], [-3.83, 5.36, 48.19], [1.91, 3.75, 48.26], [-7.2, 5.52, 48.0], [-4.98, 6.78, 47.04], [-3.2, 9.34, 47.03], [-7.7, 7.8, 46.44], [-5.05, 11.59, 46.43], [-2.87, 7.19, 45.64], [-6.78, 5.21, 45.49], [-3.88, 10.3, 45.28], [-6.11, 7.11, 45.28], [-5.46, 9.03, 45.08], [-0.51, 0.68, 44.9], [-4.54, 6.47, 44.08], [-2.77, 9.02, 44.08], [-7.21, 7.43, 43.49], [-4.54, 11.26, 43.49], [-4.95, 8.67, 42.63], [-5.45, 4.23, 42.5], [-1.67, 8.71, 42.29], [-3.9, 5.52, 42.29], [2.1, 3.61, 42.08], [-7.29, 5.57, 41.95], [-5.02, 6.81, 41.09], [-3.24, 9.36, 41.08], [-7.69, 7.76, 40.51], [-5.02, 11.6, 40.51], [-2.84, 7.16, 39.64], [-6.79, 5.21, 39.51], [-3.9, 10.31, 39.3], [-6.12, 7.12, 39.3], [-5.45, 9.02, 39.09], [-0.5, 0.68, 38.97], [-4.54, 6.47, 38.1], [-2.77, 9.02, 38.11], [-7.21, 7.43, 37.51], [-4.54, 11.26, 37.52], [-4.95, 8.67, 36.65], [-5.45, 4.23, 36.53], [-1.67, 8.71, 36.32], [-3.9, 5.52, 36.32], [2.1, 3.61, 36.11], [-7.29, 5.57, 35.98], [-5.02, 6.81, 35.12], [-3.24, 9.36, 35.11], [-7.69, 7.75, 34.54], [-5.02, 11.59, 34.54], [-2.84, 7.16, 33.72], [-6.78, 5.2, 33.54], [-3.9, 10.31, 33.33], [-6.13, 7.11, 33.32], [-5.45, 9.02, 33.11], [-0.49, 0.65, 32.99], [-4.53, 6.45, 32.14], [-2.71, 9.02, 32.23], [-7.22, 7.35, 31.51], [-4.6, 11.29, 31.53], [-5.02, 8.72, 30.64], [-5.32, 4.18, 30.45], [-1.8, 8.72, 30.47], [-3.9, 5.65, 30.41], [2.04, 3.64, 30.28], [-7.23, 5.44, 29.95], [-5.19, 6.78, 29.23], [-3.31, 9.63, 29.55]], "relaxed_positions_A": [[-2.23, 9.15, 7.7], [-4.45, 7.95, 6.84], [-4.44, 6.47, 9.27], [-2.22, 11.12, 9.43], [-2.22, 9.58, 11.6], [-4.44, 8.1, 11.6], [-4.44, 6.39, 13.82], [-2.22, 11.07, 13.82], [-2.22, 9.58, 16.04], [-4.44, 8.1, 16.04], [-4.44, 6.39, 18.26], [-2.22, 11.07, 18.26], [-2.22, 9.58, 20.49], [-4.44, 8.1, 20.49], [-4.43, 6.38, 22.71], [-2.22, 11.09, 22.64], [-2.16, 9.53, 24.76], [-4.41, 8.14, 24.89], [-4.61, 6.49, 27.12], [-2.16, 10.99, 26.89], [-6.67, 9.15, 7.7], [-0.0, 1.56, 6.84], [0.0, 0.08, 9.27], [2.22, 4.74, 9.43], [2.22, 3.19, 11.6], [0.0, 1.71, 11.6], [0.0, 0.0, 13.82], [2.22, 4.68, 13.82], [2.22, 3.19, 16.04], [0.0, 1.71, 16.04], [0.0, 0.0, 18.26], [2.22, 4.68, 18.26], [2.22, 3.19, 20.49], [0.0, 1.71, 20.49], [-0.0, 0.07, 22.77], [2.21, 4.76, 22.62], [-6.58, 9.63, 24.75], [-0.05, 1.95, 24.93], [-4.46, 12.42, 26.41], [2.41, 4.3, 27.15], [-2.23, 2.76, 7.7], [-0.0, 7.95, 6.84], [0.0, 6.47, 9.27], [-2.22, 4.74, 9.43], [-2.22, 3.19, 11.6], [0.0, 8.1, 11.6], [0.0, 6.39, 13.82], [-2.22, 4.68, 13.82], [-2.22, 3.19, 16.04], [0.0, 8.1, 16.04], [0.0, 6.39, 18.26], [-2.22, 4.68, 18.26], [-2.22, 3.19, 20.49], [0.0, 8.1, 20.49], [-0.01, 6.46, 22.8], [-2.22, 4.69, 22.71], [-2.37, 3.38, 25.03], [0.03, 8.03, 25.16], [0.2, 5.97, 27.24], [-2.4, 4.76, 27.33], [-2.41, 4.28, 49.2], [-0.04, 7.68, 49.2], [-0.57, 5.52, 48.61], [-0.98, 0.99, 48.65], [2.95, 5.48, 48.23], [0.62, 2.14, 48.23], [-2.53, 6.91, 48.3], [-2.76, 2.3, 48.04], [-0.54, 3.56, 47.08], [1.25, 6.11, 47.07], [-3.25, 4.57, 46.48], [-0.6, 8.37, 46.47], [1.58, 3.96, 45.68], [-2.33, 1.98, 45.53], [0.57, 7.08, 45.32], [-1.66, 3.88, 45.32], [-1.01, 5.81, 45.12], [-4.95, 3.85, 44.94], [-0.1, 3.24, 44.12], [1.67, 5.8, 44.12], [-2.77, 4.2, 43.53], [-0.1, 8.03, 43.53], [-0.5, 5.44, 42.67], [-1.0, 1.01, 42.54], [2.77, 5.49, 42.33], [0.55, 2.3, 42.33], [-2.34, 6.77, 42.12], [-2.84, 2.34, 41.99], [-0.57, 3.59, 41.13], [1.2, 6.13, 41.12], [-3.25, 4.54, 40.55], [-0.57, 8.38, 40.54], [1.6, 3.94, 39.68], [-2.34, 1.98, 39.55], [0.55, 7.09, 39.34], [-1.67, 3.89, 39.34], [-1.0, 5.8, 39.13], [-4.94, 3.84, 39.01], [-0.1, 3.24, 38.14], [1.67, 5.8, 38.15], [-2.77, 4.2, 37.55], [-0.1, 8.03, 37.56], [-0.5, 5.44, 36.69], [-1.0, 1.01, 36.57], [2.77, 5.49, 36.36], [0.55, 2.3, 36.36], [-2.34, 6.77, 36.15], [-2.84, 2.34, 36.02], [-0.57, 3.59, 35.16], [1.2, 6.13, 35.15], [-3.24, 4.55, 34.58], [-0.58, 8.38, 34.57], [1.61, 3.95, 33.73], [-2.34, 1.98, 33.59], [0.54, 7.12, 33.35], [-1.68, 3.89, 33.38], [-0.99, 5.79, 33.18], [-4.92, 3.84, 32.99], [-0.1, 3.13, 32.28], [1.69, 5.85, 32.15], [-2.76, 4.24, 31.56], [-0.09, 8.09, 31.59], [-0.58, 5.46, 30.74], [-0.86, 0.87, 30.34], [2.6, 5.51, 30.4], [0.51, 2.39, 30.51], [-2.33, 6.81, 30.14], [-2.75, 2.37, 29.92], [-0.8, 3.49, 29.58], [1.01, 6.51, 29.28], [-6.85, 7.48, 49.2], [-4.48, 10.87, 49.2], [-5.01, 8.71, 48.61], [-5.42, 4.19, 48.65], [-1.5, 8.67, 48.23], [-3.82, 5.33, 48.23], [1.92, 3.72, 48.3], [-7.2, 5.49, 48.04], [-4.98, 6.75, 47.08], [-3.2, 9.31, 47.07], [-7.7, 7.77, 46.48], [-5.05, 11.56, 46.47], [-2.87, 7.16, 45.68], [-6.78, 5.18, 45.53], [-3.88, 10.27, 45.32], [-6.1, 7.08, 45.32], [-5.45, 9.0, 45.12], [-0.51, 0.65, 44.94], [-4.54, 6.44, 44.12], [-2.77, 8.99, 44.12], [-7.21, 7.4, 43.53], [-4.54, 11.23, 43.53], [-4.95, 8.64, 42.67], [-5.45, 4.2, 42.54], [-1.67, 8.68, 42.33], [-3.9, 5.49, 42.33], [2.1, 3.58, 42.12], [-7.28, 5.54, 41.99], [-5.02, 6.78, 41.13], [-3.24, 9.33, 41.12], [-7.69, 7.73, 40.55], [-5.02, 11.57, 40.54], [-2.84, 7.13, 39.68], [-6.78, 5.18, 39.55], [-3.89, 10.28, 39.34], [-6.12, 7.09, 39.34], [-5.45, 8.99, 39.13], [-0.5, 0.65, 39.01], [-4.54, 6.44, 38.14], [-2.77, 8.99, 38.15], [-7.21, 7.4, 37.55], [-4.54, 11.23, 37.56], [-4.95, 8.64, 36.69], [-5.45, 4.2, 36.57], [-1.67, 8.68, 36.36], [-3.9, 5.49, 36.36], [2.1, 3.58, 36.15], [-7.28, 5.54, 36.02], [-5.02, 6.78, 35.16], [-3.24, 9.33, 35.15], [-7.69, 7.73, 34.58], [-5.02, 11.56, 34.57], [-2.84, 7.13, 33.75], [-6.78, 5.17, 33.56], [-3.9, 10.29, 33.36], [-6.13, 7.08, 33.36], [-5.44, 8.98, 33.18], [-0.49, 0.62, 33.0], [-4.55, 6.42, 32.15], [-2.71, 9.0, 32.25], [-7.23, 7.34, 31.57], [-4.62, 11.25, 31.58], [-5.01, 8.69, 30.71], [-5.29, 4.13, 30.46], [-1.79, 8.69, 30.48], [-3.91, 5.63, 30.41], [2.04, 3.61, 30.31], [-7.23, 5.42, 30.02], [-5.21, 6.75, 29.25], [-3.31, 9.62, 29.59]], "largest_force_eV_per_A": 0.019}, "notes_on_the_results": {"warnings": ["r²SCAN inverts InGaSb₂'s bands, at least with spin–orbit coupling, so its shifts are those of its p and s levels at Γ, which were told apart once beforehand. Its edges are less sure for that.", "In the slab of LaScO₃, the elements' potentials have shifted from the bulk's by amounts that differ by 0.33 eV, and their mean places its edges."]}, "run_times": ["structure search with the learned potential PET-MAD and D3 (200 atoms): 312 s on 16 vCPUs (AMD EPYC).", "r²SCAN+rVV10 potentials and edges of a bulk crystal in our DFT code, 2 runs (4 to 20 atoms): 4 to 11 s each on 16 vCPUs (AMD EPYC).", "HSE06 band edges of a bulk crystal in our DFT code (4 atoms): 6 s on 16 vCPUs (AMD EPYC).", "HSE06 band edges of a bulk crystal in our DFT code (20 atoms): 10 s on 60 vCPUs (AMD EPYC).", "r²SCAN+rVV10 relaxation of a slab in our DFT code, 5 runs (60 to 200 atoms): 55 to 1,487 s each on 16 vCPUs (Intel Xeon).", "r²SCAN+rVV10 single point of a slab in our DFT code, 5 runs (60 to 200 atoms): 66 to 724 s each on 16 vCPUs (Intel Xeon)."]}